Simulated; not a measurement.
{"title": "F dissolved in Al, between its sites and at its vacancies", "series": ["F in elemental metals, at vacancies", "F in elemental metals, between the sites", "Light impurities in Al, at vacancies", "Light impurities in Al, between the sites"], "method": "Plane-wave PAW DFT in VASP 6.6.1, in a neutral periodic cell of the ideal crystal, of fixed size, with no spin–orbit coupling. The supercells have no spin, though PBEsol tested the guest's main structures for a moment. The learned potentials PET-MAD-S 1.6 and PET-OMat-S 1.0 proposed structures and shaped the optimiser's steps, and give none of the values. r²SCAN relaxed them with quicker settings: a coarse 2×2×2 k-mesh, a smearing of 0.2 eV, a cutoff of 400 eV, and softer PAW datasets, some with fewer semicore shells. Those also gave the guest's force constants, by central differences with the host held still. Its final energies are single points at 500 eV, with the recommended or harder datasets, on a 5×5×5 mesh in the coarse mesh's density (Harris's energy), extrapolated from a smearing of 0.1 eV to none. For those each structure was given any symmetry that it had within 0.1 Å, and stretched to those datasets' lattice, which was relaxed at 800 eV. r²SCAN+rVV10, PBEsol and RPBE gave single points at those structures on the coarse mesh, stretched to each one's own lattice (for r²SCAN+rVV10 only to first order, by the pressure), and take r²SCAN's correction for the mesh and its force constants. Each relaxed its own gases and elements.", "search": "Each potential relaxed the guest from starts all over the crystal and within 2.8 Å of each vacancy, and shook the lowest forms. r²SCAN screened the unlike low ones by single points, and relaxed the likeliest. A lower form can be missed, and the guest meets no other defect or guest. Twenty random cases were searched again, harder and from another seed but with the same potentials. They gave no lower interstitial, and one trap that was 0.04 eV lower. ", "definitions": "A solution energy is that of putting one guest atom in the crystal, in the lowest form found, and is positive where that costs energy. It's static unless it has the zero-point energies, of the guest and the gas alone. At a vacancy the guest may take the empty site or lie beside it, and the removed atom joins the host. A binding energy is that gained when an interstitial guest meets a vacancy that is already there. A solubility is the guests per host atom in equilibrium with 1 bar of each named gas, for an ideal gas and guests that don't meet. Above about −2 it only says how far the guest's activity must fall for the solution to be dilute, and any compound that the guest forms with the host would cap it. Values at a temperature count the guest's own harmonic vibrations and its equivalent places, but not the host's vibrations, expansion, melting or changes of phase, which can be worth a decade or two. A relaxation volume is the defect's swelling of the crystal at a fixed shape: the rise in the cell's pressure times its volume, over the bulk modulus for an even scaling of the perfect crystal. A free crystal's can differ much where the crystal is anisotropic or its atoms shift under pressure, and a small one even in sign. The strain energy is roughly what the even swelling would release, and hasn't been taken off.", "known_errors": "We found no sound measurement for this sort of guest and host, so these values are unchecked. In tests, a still finer mesh moved solution and binding energies by up to 0.07 eV (6%) in eight cases, harder datasets at 600 eV by up to 0.04 eV (1%) in six, and a self-consistent density moved five solution energies by up to 0.03 eV (1%). Seventeen metals' vacancies were within 3% of a second program's. The fine mesh's own correction can be 0.6 eV (20 to 60%), so the other methods, which borrow it, aren't wholly independent. The cell's size wasn't tested. Relaxation volumes come from the coarse mesh, and were up to 12% off for five interstitials, and probably about 20% for copper's vacancy, though one doubtful test gave 50%.", "host": {"name": "Al", "structure": "face-centred cubic", "space_group": "Fm-3m (225)", "r²SCAN lattice constants, Å": [3.986, 3.986, 3.986], "r²SCAN bulk modulus, under a uniform stretch with no relaxation, GPa": 94, "supercell": "108 sites, about 12 Å or more from their images"}, "forms": {"as an interstitial": {"solution energy, eV": {"from F₂ gas": {"static": {"r²SCAN": -2.15, "r²SCAN+rVV10": -2.23, "PBEsol": -2.12, "RPBE": -1.74}, "with zero-point energies": {"r²SCAN": -2.14, "r²SCAN+rVV10": -2.22, "PBEsol": -2.11, "RPBE": -1.73}}, "from HF, leaving H₂": {"static": {"r²SCAN": 0.67, "r²SCAN+rVV10": 0.6, "PBEsol": 0.68, "RPBE": 0.96}, "with zero-point energies": {"r²SCAN": 0.6, "r²SCAN+rVV10": 0.52, "PBEsol": 0.61, "RPBE": 0.89}}}, "agreement": "r²SCAN, r²SCAN+rVV10, PBEsol and RPBE put the static solution energy from F₂ gas from -2.23 to -1.74 eV, a spread of 23% of r²SCAN's value.", "log₁₀ of the solubility in this form": {"under F₂": {"100 °C": {"r²SCAN": 25.3, "r²SCAN+rVV10": 26.3, "PBEsol": 24.8, "RPBE": 19.7}, "400 °C": {"r²SCAN": 12.4, "r²SCAN+rVV10": 13.0, "PBEsol": 12.2, "RPBE": 9.3}, "800 °C": {"r²SCAN": 6.6, "r²SCAN+rVV10": 6.9, "PBEsol": 6.4, "RPBE": 4.6}}, "under HF and H₂": {"100 °C": {"r²SCAN": -12.2, "r²SCAN+rVV10": -11.1, "PBEsol": -12.3, "RPBE": -16.1}, "400 °C": {"r²SCAN": -8.4, "r²SCAN+rVV10": -7.9, "PBEsol": -8.5, "RPBE": -10.6}, "800 °C": {"r²SCAN": -6.6, "r²SCAN+rVV10": -6.3, "PBEsol": -6.7, "RPBE": -8.0}}}, "r²SCAN's lowest form": {"form": "The guest lies 1.72 Å from the nearest site, which is one of Al.", "guest's nearest atoms' distances, Å": {"Al": [2.01, 2.01, 2.01, 2.01]}, "guest's Bader charge, e": -1.1, "guest's Bader volume, Å³": 10.6, "quanta of the guest's vibrations, meV": [27, 27, 27], "relaxation volume, Å³": 10.9, "strain energy of the fixed cell, eV": 0.02, "atoms around the guest (x y z from it, Å)": "Al -1.16 -1.16 1.16; Al 1.16 -1.16 -1.16; Al -1.16 1.16 -1.16; Al 1.16 1.16 1.16; Al -0.99 -3.00 -0.99; Al 0.99 -3.00 0.99; Al -3.00 -0.99 -0.99; Al -0.99 -0.99 -3.00; Al 0.99 -0.99 3.00; Al 3.00 -0.99 0.99; Al -3.00 0.99 0.99; Al -0.99 0.99 3.00; Al 0.99 0.99 -3.00; Al 3.00 0.99 -0.99; Al -0.99 3.00 0.99; Al 0.99 3.00 -0.99"}}, "at a vacancy": {"lone vacancy's formation energy, eV": {"r²SCAN": 0.78, "r²SCAN+rVV10": 0.83, "PBEsol": 0.73, "RPBE": 0.58}, "solution energy, with the making of the vacancy, eV": {"from F₂ gas": {"static": {"r²SCAN": -2.45, "r²SCAN+rVV10": -2.48, "PBEsol": -2.34, "RPBE": -2.12}, "with zero-point energies": {"r²SCAN": -2.44, "r²SCAN+rVV10": -2.47, "PBEsol": -2.32, "RPBE": -2.1}}, "from HF, leaving H₂": {"static": {"r²SCAN": 0.37, "r²SCAN+rVV10": 0.34, "PBEsol": 0.46, "RPBE": 0.57}, "with zero-point energies": {"r²SCAN": 0.3, "r²SCAN+rVV10": 0.27, "PBEsol": 0.4, "RPBE": 0.51}}}, "binding energy, eV": {"static": {"r²SCAN": 1.09, "r²SCAN+rVV10": 1.09, "PBEsol": 0.95, "RPBE": 0.96}, "with zero-point energies": {"r²SCAN": 1.08, "r²SCAN+rVV10": 1.08, "PBEsol": 0.94, "RPBE": 0.96}}, "agreement": "r²SCAN, r²SCAN+rVV10, PBEsol and RPBE put the static binding energy from 0.95 to 1.09 eV, a spread of 13% of r²SCAN's value.", "log₁₀ of the vacancies per host atom that would trap half of the guests": {"100 °C": {"r²SCAN": -15.0, "r²SCAN+rVV10": -15.1, "PBEsol": -13.2, "RPBE": -13.4}, "400 °C": {"r²SCAN": -8.5, "r²SCAN+rVV10": -8.5, "PBEsol": -7.5, "RPBE": -7.6}, "800 °C": {"r²SCAN": -5.5, "r²SCAN+rVV10": -5.5, "PBEsol": -4.8, "RPBE": -4.9}}, "log₁₀ of the solubility in this form, with vacancies in equilibrium": {"under F₂": {"100 °C": {"r²SCAN": 29.7, "r²SCAN+rVV10": 30.1, "PBEsol": 28.1, "RPBE": 25.2}, "400 °C": {"r²SCAN": 15.1, "r²SCAN+rVV10": 15.3, "PBEsol": 14.2, "RPBE": 12.6}, "800 °C": {"r²SCAN": 8.4, "r²SCAN+rVV10": 8.5, "PBEsol": 7.8, "RPBE": 6.8}}, "under HF and H₂": {"100 °C": {"r²SCAN": -7.7, "r²SCAN+rVV10": -7.3, "PBEsol": -9.0, "RPBE": -10.5}, "400 °C": {"r²SCAN": -5.8, "r²SCAN+rVV10": -5.6, "PBEsol": -6.5, "RPBE": -7.4}, "800 °C": {"r²SCAN": -4.8, "r²SCAN+rVV10": -4.7, "PBEsol": -5.3, "RPBE": -5.8}}}, "in r²SCAN": {"form": "The guest lies 1.55 Å from the nearest site, which is one of Al. Site with no atom of its own within 0.7 Å: Al (1.5 Å from the guest).", "guest's nearest atoms' distances, Å": {"Al": [1.95, 1.95, 1.95]}, "guest's Bader charge, e": -1.04, "guest's Bader volume, Å³": 11.8, "quanta of the guest's vibrations, meV": [31, 33, 33], "relaxation volume, Å³": 3.6, "strain energy of the fixed cell, eV": 0.0, "atoms around the guest (x y z from it, Å)": "Al -1.17 -1.03 -1.17; Al 1.03 1.17 -1.17; Al -1.17 1.17 1.03; Al 2.91 -0.89 -1.10; Al -1.10 -0.89 2.91; Al 0.89 1.10 2.91; Al 2.91 1.10 0.89; Al 0.89 -2.91 -1.10; Al -1.10 -2.91 0.89; Al 0.90 -0.90 -3.10; Al -3.10 -0.90 0.90; Al 0.90 3.10 0.90; Al -3.07 1.07 -1.07; Al -1.07 1.07 -3.07; Al -1.07 3.07 -1.07"}}}, "run_times": ["a perfect crystal, relaxed in r²SCAN in VASP, 3 runs (1 atoms): 31 to 73 s each on 32 vCPUs (AMD EPYC, Intel Xeon).", "a perfect crystal, relaxed in PBEsol in VASP, 2 runs (1 atoms): 27 to 30 s each on 32 vCPUs (AMD EPYC).", "a perfect crystal, relaxed in RPBE in VASP, 2 runs (1 atoms): 27 s each on 32 vCPUs (AMD EPYC).", "a perfect crystal, relaxed in r²SCAN+rVV10 in VASP, 2 runs (1 atoms): 52 to 121 s each on 32 vCPUs (AMD EPYC, Intel Xeon).", "a reference gas, relaxed in r²SCAN in VASP, with its vibrations, 3 runs (2 atoms): 197 to 355 s each on 16 vCPUs (AMD EPYC, Intel Xeon).", "a reference gas, relaxed in PBEsol in VASP, with its vibrations, 3 runs (2 atoms): 142 to 195 s each on 16 vCPUs (AMD EPYC, Intel Xeon).", "a reference gas, relaxed in RPBE in VASP, with its vibrations, 3 runs (2 atoms): 90 to 153 s each on 16 vCPUs (AMD EPYC).", "a reference gas, relaxed in r²SCAN+rVV10 in VASP, with its vibrations, 3 runs (2 atoms): 550 to 829 s each on 16 vCPUs (AMD EPYC).", "single points in r²SCAN and r²SCAN+rVV10 in VASP, with Bader charges by critic2, and r²SCAN's levels on the fine mesh, 5 runs (107 to 109 atoms): 731 to 1,832 s each on 32 vCPUs (AMD EPYC).", "a PBEsol single point in VASP, on the coarse mesh, 5 runs (107 to 109 atoms): 194 to 662 s each on 16 vCPUs (AMD EPYC, Intel Xeon).", "a RPBE single point in VASP, on the coarse mesh, 5 runs (107 to 109 atoms): 182 to 496 s each on 16 vCPUs (AMD EPYC, Intel Xeon).", "a search for forms and paths with the learned potential PET-MAD-S 1.6, which only proposes structures (109 atoms): 375 s on 8 vCPUs (AMD EPYC).", "a search for forms and paths with the learned potential PET-OMat-S 1.0, which only proposes structures (109 atoms): 169 s on 8 vCPUs (AMD EPYC).", "the choice of the next runs, with any further paths from the learned potential PET-MAD-S 1.6, 3 runs: 2 to 4 s each on 4 vCPUs (AMD EPYC, Intel Xeon).", "a r²SCAN single point in VASP, to screen a proposed structure, 4 runs (108 to 109 atoms): 208 to 528 s each on 16 vCPUs (AMD EPYC, Intel Xeon).", "a r²SCAN relaxation in VASP, with the guest's force constants, 2 runs (108 to 109 atoms): 823 to 1,068 s each on 32 vCPUs (AMD EPYC, Intel Xeon).", "a r²SCAN search for a saddle in VASP, with the guest's force constants and a descent to its ends (109 atoms): 1,834 s on 32 vCPUs (Intel Xeon).", "PBEsol single points in VASP, with and without spin, 3 runs (108 to 109 atoms): 395 to 484 s each on 16 vCPUs (AMD EPYC).", "a search for single sites' forms with the learned potential PET-MAD-S 1.6, which only proposes structures (107 atoms): 239 s on 4 vCPUs (AMD EPYC).", "a search for single sites' forms with the learned potential PET-OMat-S 1.0, which only proposes structures (107 atoms): 134 s on 4 vCPUs (AMD EPYC).", "a r²SCAN relaxation in VASP (107 atoms): 497 s on 32 vCPUs (Intel Xeon).", "a search for the guest's forms at a vacancy with the learned potential PET-MAD-S 1.6, which only proposes structures (108 atoms): 292 s on 8 vCPUs (AMD EPYC).", "a search for the guest's forms at a vacancy with the learned potential PET-OMat-S 1.0, which only proposes structures (108 atoms): 95 s on 8 vCPUs (AMD EPYC)."]}